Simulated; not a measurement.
{"formula": "LaRh3Si7", "space_group": "R-3c", "property": "Bader charges", "method": {"name": "r²SCAN, with Bader's analysis of the density", "program": "our DFT code", "known_error": "In our tests on over 100 crystals, our DFT code's and VASP's mean charges of an element differed by 0.01 e in the median, and by about 0.3 e at most, in perchlorates, where our DFT code's match a calculation with all the electrons."}, "notes": ["Sites are numbered by element in the order of the structure's list, and are given only where an element's atoms differ by 0.05 e or more.", "A Bader charge is not an oxidation state: in a salt it's usually smaller, and in an alloy it also counts how the atoms share the space.", "Our own script averages the atoms' charges, and gives any maximum of the density on a bond between two like atoms of a non-metal or metalloid to those atoms.", "Electrons between the atoms, as in an electride, count as an atom's unless the density has a maximum there."], "caution": "The crystal's structure or ground state is in some doubt; see the notes after the results.", "structure": {"cell": {"a": 7.688, "c": 20.161}, "sites": [["La", "6b", 0, 0, 0], ["Rh", "18e", 0.3168, 0, 0.25], ["Si", "6a", 0, 0, 0.25], ["Si", "36f", 0.0103, 0.1988, 0.1381]], "relaxed_in": "r²SCAN", "starting_structure": "a guess, made by putting other elements into a known structure and scaling its cell"}, "values": {"mean_charges_e": {"La": 1.55, "Rh": -1.07, "Si": 0.23}, "charges_of_unlike_sites_e": {"Si1": 0.54, "Si2": 0.18}, "mean_basin_volumes_Å3": {"La": 18.4, "Rh": 18.3, "Si": 14.1}}, "ground_state": {"method": "r²SCAN", "program": "our DFT code", "energy_above_hull_meV_per_atom": 48, "magnetic_order": "none"}, "notes_on_the_results": {"notes": ["The remaining notes are on the crystal's structure and ground state.", "The ground state's bands, in r²SCAN, touch or overlap only slightly, and that functional can close a real gap."]}, "run_times": {"this_property": ["Our DFT code, r²SCAN single point with Bader charges (22 atoms, 320 k-points): 27 s on 16 vCPUs (Intel Xeon)."]}}